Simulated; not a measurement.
{"formula": "Ba5Pt2Ge", "space_group": "I4/mcm", "property": "orbital make-up of the electronic states", "method": {"name": "r²SCAN, with Löwdin's projections of the states", "program": "our DFT code", "known_error": "In our tests on 61 crystals, our DFT code and VASP agreed within 0.05 eV on a centre and 1 point on a share nine times in ten, but another choice of orbitals often changes a share by 10 to 60% of itself, and typically moves a centre by 0.1 eV, or by 0.3 for an early metal's d and 0.7 for a metal's p."}, "notes": ["Our DFT code projects the states on free atoms' orbitals, made orthogonal by Löwdin's method, and our own script averages over energy, so counts and shares are approximate.", "The values leave out spin–orbit coupling."], "caution": "Some of these results are doubtful; see the notes after them.", "values": {"filled_shells": null, "shares_at_the_fermi_level_percent": null}, "structure": {"cell": {"a": 8.484, "c": 15.576}, "sites": [["Ba", "4c", 0, 0, 0], ["Ba", "16l", 0.1757, 0.6757, 0.1393], ["Pt", "8h", 0.3824, 0.8824, 0], ["Ge", "4a", 0, 0, 0.25]], "relaxed_in": "r²SCAN", "starting_structure": "a guess, made by putting other elements into another crystal's structure, and relaxing or resizing it with learned potentials"}, "ground_state": {"method": "r²SCAN", "program": "our DFT code", "energy_above_hull_meV_per_atom": 36, "magnetic_order": "ferromagnetic", "kind_of_order_is_decided_in_this_method": false}, "notes_on_the_results": {"notes": ["A run for this analysis departs from the ground state's: a moment differs by 0.45 μB. So one of the two isn't converged, or they are in different states. For that reason its figures, which follow, don't count as the crystal's values. Filled states per atom, of the shells that this analysis covers, with their centre, and in brackets their mean energies around the 10% and the 90% mark: Ba 5p, 6.0 electrons at −14.30 eV (−14.89 to −13.96); Pt 5d, 9.5 electrons at −3.00 eV (−3.60 to −2.17); Ge 4s, 1.8 electrons at −7.47 eV (−7.58 to −6.89); Ge 4p, 4.2 electrons at −1.26 eV (−2.07 to −0.73). Energies are from the Fermi level, and states are counted down to −12 eV, or −17 for Ba 5p, Ge 4s and Ge 4p. A shell may have gaps between its marks, and a little weight in a distant band can pull either one far out.", "A run for this analysis departs from the ground state's: a moment differs by 0.45 μB. So one of the two isn't converged, or they are in different states. For that reason its figures, which follow, don't count as the crystal's values. States at the Fermi level, per eV and per atom of each element: Ba 5d 0.717, Pt 5d 0.125, Ge 4s 0.019 and Ge 4p 0.521. So the states there are 63% Ba 5d, 4% Pt 5d, 9% Ge 4p and 23% in other orbitals. The d shell of Ba is wide enough to take in part of its neighbours' states, so its share can be too high. All the states, of both spins, per eV and atom: 0.711 at the Fermi level. Below it they average 0.614 over 0.3 eV and 0.544 over 1.5 eV, and above it 0.780 and 1.067. Within 1.5 eV of the Fermi level, and averaged over about 0.1 eV, that density is highest (1.55) at +1.25 eV. It is lowest (0.11) at −0.65 eV.", "The remaining notes are on the crystal's structure and ground state.", "The magnetic order is undecided, since a rougher run with opposed spins, which are slight within the atomic spheres, ended near or below parallel spins and wasn't followed up. DFT often gives a metal weak moments that the real one lacks, so this one's may not be real."]}, "run_times": {"this_property": ["Our DFT code, r²SCAN single point with density of states, 4 runs (16 atoms, 9×9×9 k-mesh for the density of states, spin-polarised): from 1.9 min (5×5×5 k-mesh) to 3.2 min (7×7×7 k-mesh) on 16 vCPUs (AMD EPYC), summing to 10 min.", "Of these, the runs added for the analysis of the shells (methods run: r²SCAN) used 79 vCPU-minutes.", "Of these, the runs added for the analysis of the Fermi level (methods run: r²SCAN) used 81 vCPU-minutes.", "A calculation may also rest on runs that weren't added for it."]}}